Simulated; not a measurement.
{"formula": "Ni5SiTe2", "space_group": "I4/mmm", "property": "Bader charges", "method": {"name": "r²SCAN+rVV10, with Bader's analysis of the density", "program": "our DFT code", "known_error": "In our tests on over 100 crystals, our DFT code's and VASP's mean charges of an element differed by 0.01 e in the median, and by about 0.3 e at most, in perchlorates, where our DFT code's match a calculation with all the electrons."}, "notes": ["A Bader charge is not an oxidation state: in a salt it's usually smaller, and in an alloy it also counts how the atoms share the space.", "Our own script averages the atoms' charges, and gives any maximum of the density on a bond between two like atoms of a non-metal or metalloid to those atoms.", "Electrons between the atoms, as in an electride, count as an atom's unless the density has a maximum there.", "The values leave out spin–orbit coupling."], "values": {"mean_charges_e": {"Ni": -0.08, "Si": 0.47, "Te": -0.04}, "mean_basin_volumes_Å3": {"Ni": 11.1, "Si": 10.9, "Te": 29.0}}, "structure": {"cell": {"a": 3.6, "c": 19.204}, "sites": [["Ni", "2a", 0, 0, 0], ["Ni", "8g", 0, 0.5, 0.084], ["Si", "2b", 0, 0, 0.5], ["Te", "4e", 0, 0, 0.1739]], "relaxed_in": "r²SCAN+rVV10", "starting_structure": "a guess, made by putting other elements into another crystal's structure, and relaxing or resizing it with learned potentials"}, "ground_state": {"method": "r²SCAN+rVV10", "program": "our DFT code", "energy_above_hull_meV_per_atom": 0, "magnetic_order": "none"}, "run_times": {"this_property": ["Our DFT code, r²SCAN+rVV10 single point with Bader charges (8 atoms, 800 k-points): 29 s on 4 vCPUs (AMD EPYC)."]}}